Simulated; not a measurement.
{"reaction": "BCl(CH2CH3)2 + Zn(C2H5)2 → B(CH2CH3)3 + Zn(C2H5)Cl", "what": "Exchange of ligands in the gas: Cl on B changes places with C2H5 on the Zn of Zn(C2H5)2.", "about": "One reaction of two uncharged molecules in the gas. The first is a precursor for atomic layer or chemical vapour deposition, a fragment of one or the product of its earlier exchanges, and the other a co-reactant, etchant, by-product or radical that it may meet. Such reactions run where doses overlap, and are only analogues of those on a surface. The reaction was listed by rule, so the same pair may react faster in another way, and its molecules may never have been made. Each is taken as a monomer, though some, such as BH3 and many of Al's, dimerise. Formulas show which atoms are joined, and no multiple bonds.", "method": {"program": "PySCF 2.15.1, in Gaussian basis sets with density fitting. Elements beyond Kr have scalar-relativistic core potentials, and lighter ones no relativity.", "search": "The learned potential OrbMol-v2 searched each molecule's shapes, conformers and spins. It sought the path from random guesses with the bonds half made, and by drawing the free molecules together, and followed each saddle down on both sides. Isomers of one complex are taken to interconvert freely.", "structures": "The lowest few forms of each molecule and the lowest path's saddles were relaxed in ωB97X-D3(BJ), in def2-TZVP with def2-SVP on C and H. So were that path's intermediates, and the reactants' complex and the deepest one where the potential binds them by over 34 kJ/mol, in one whole spin. That functional also gave the harmonic vibrations (by finite differences), the dipoles, the Mayer bond orders and the Hirshfeld charges, whose free atoms are spherical, spin-restricted Hartree–Fock ones.", "energies": "Single points on those structures in def2-TZVPD, with no counterpoise correction. ωB97M-V is the main method, and each molecule has the spin that is lowest in it. Open shells are unrestricted, and so is a singlet saddle, pair's complex or molecule with a partly filled d shell, where ωB97X-D3(BJ) finds that lower. Those states were tested for stability only in that functional, from which the others start. The d⁰ molecules of Cr, Ru and Os were tested too, unless a doubt says otherwise, but are taken as open shells only where all four functionals prefer that by 8 kJ/mol or more, since exact exchange favours it. Other singlet molecules are restricted and untested. r²SCAN has no exact exchange, and usually puts barriers too low. Spin–orbit coupling is left out, but for the levels of free O, OH and halogen atoms, which are from separate first-order PBE0 runs in our DFT code.", "CCSD(T)": "On restricted Hartree–Fock orbitals with a frozen core, in def2-TZVPP, plus MP2's change on going to def2-QZVPP. It isn't extrapolated to a complete basis. Transition metals' outer s and p shells, and the d shells of Ga to Br and In to I, are correlated in these valence bases with no counterpoise correction, which overbinds their saddles and complexes (by up to 26 kJ/mol, or 39%, in a few tests in MP2).", "thermal_terms": "Ideal gases at 1 bar, of rigid rotors with unscaled harmonic vibrations, each in one conformer. The entropy of modes under about 100 cm⁻¹ is damped by Grimme's formula. All the methods share these terms.", "rates": "Transition-state theory from the free reactants over each saddle, with Eckart's tunnelling. That is in series with their meeting, as hard spheres 5 Å across, and with the products' parting, by detailed balance with such a meeting (or for a single product, with its falling apart at kT/h). They're forward rates, in the limit of high pressure, with any complex in a steady state. An error of 10 kJ/mol changes one eightfold at 300 °C. The shared entropies' error can be tenfold too, and isn't in the spread."}, "known_errors": ["Against measurements on small molecules, ωB97M-V missed three of our five marks. Its reaction enthalpies are off by 7 kJ/mol on average (8%) in 27 cases with no transition metal, which passed, and by 20 (24%) in 14 with one, which missed. Its 16 rates of abstraction are off threefold on average, which passed. Its 12 other rates are off twentyfold, and their changes between like cases by 106%, which missed. The worst are its only two of transition metals: Ti(NMe2)4 with NH3 is ten million times too slow, for no known reason, and Fe(CO)4 with H2, which changes spin, 20,000 times too fast. Its 20 activation energies are off by 7 kJ/mol (42%), which missed. In that order CCSD(T), which lacks that Ti case, is off by 6%, 16%, elevenfold, eightfold and 21%. Four more cases have no calculated rate. Nearly all the rates are of silanes and germanes, and none is of Mo, W, Ru, Rh or Ir, nor of an exchange between centres, a silylation, an addition to an oxo or a transfer of O.", "In 47 random cases with a rate, most of them small, a separate search from other random starts gave one over ten times higher in 1 (2%), by 300,000 times, and over ten times lower in 2.", "DFT refines only the potential's lowest saddle for a stage, unless that fails. "], "molecules": {"BCl(CH2CH3)2": {"spin": "singlet", "reacting_bonds": ["B–Cl 1.78 Å, order 1.27"], "charges_e": ["B +0.19"], "dipole_D": 1.67, "symmetry_number": 1}, "Zn(C2H5)2": {"spin": "singlet", "reacting_bonds": ["Zn–C 1.96 Å, order 0.97"], "charges_e": ["Zn +0.48"], "dipole_D": 0.13, "symmetry_number": 2}, "B(CH2CH3)3": {"spin": "singlet", "reacting_bonds": ["B–C 1.58 Å, order 1.12"], "charges_e": ["B +0.19"], "dipole_D": 0.02, "symmetry_number": 3}, "Zn(C2H5)Cl": {"spin": "singlet", "reacting_bonds": ["Zn–Cl 2.11 Å, order 1.02"], "charges_e": ["Zn +0.50"], "dipole_D": 2.61, "symmetry_number": 1}}, "reaction_enthalpy_at_298_K_kJ_mol": {"ωB97M-V": -73.7, "PW6B95-D3(BJ)": -73.3, "PBE0-D3(BJ)": -72.3, "r²SCAN-D4": -71.6, "CCSD(T)": -68.6, "range": "5.1 kJ/mol, 7% of their mean size", "signs": "agree"}, "of_which_zero_point_kJ_mol": 2.6, "reaction_entropy_at_298_K_J_mol_K": -20.6, "ωB97M-V_reaction_free_energy_at_1_bar_kJ_mol": {"100 °C": -66.1, "200 °C": -64.2, "300 °C": -62.2, "400 °C": -60.2}, "paths": [{"whole_spin": "singlet", "tries": 224, "path": "The lowest found. A lower one may exist.", "stages": [{"saddle_between": "the reactants' complex and the products' complex, by descents on the potential, whose saddle is like this one", "imaginary_mode_cm-1": "217i", "enthalpy_over_the_free_reactants_at_298_K_kJ_mol": {"ωB97M-V": 2.3, "PW6B95-D3(BJ)": 1.8, "PBE0-D3(BJ)": 0.8, "r²SCAN-D4": -1.7, "range": "4.0 kJ/mol, of values near zero", "signs": "too near zero to tell"}, "of_which_zero_point_kJ_mol": 5.4, "entropy_at_298_K_J_mol_K": -200.8, "parting": ["B–Cl 1.88 Å, order 0.96", "Zn–C 2.02 Å, order 0.81"], "forming": ["B–C 2.39 Å, order 0.22", "Zn–Cl 2.52 Å, order 0.30"], "charge_on_the_first_reactants_atoms_e": -0.05, "structure_Å": "C 0.00 0.00 0.00; H 0.75 -0.77 -0.23; H 0.55 0.90 0.32; H -0.51 0.23 -0.95; C -0.99 -0.47 1.07; H -0.42 -0.80 1.96; H -1.52 -1.37 0.72; B -2.03 0.57 1.63; Cl -1.29 2.24 2.07; C -3.19 0.19 2.64; H -2.71 0.24 3.63; H -3.95 0.99 2.67; C -3.86 -1.17 2.47; H -3.12 -1.99 2.49; H -4.41 -1.25 1.52; H -4.58 -1.37 3.28; Zn -1.88 2.26 -0.37; C -3.38 0.91 -0.31; H -3.43 -0.08 0.16; H -3.27 0.65 -1.38; C -4.69 1.67 -0.09; H -4.80 2.01 0.95; H -4.76 2.57 -0.72; H -5.58 1.05 -0.32; C -0.89 3.71 -1.25; H -1.33 4.66 -0.90; H -1.06 3.68 -2.34; C 0.62 3.69 -0.94; H 0.81 3.72 0.14; H 1.14 4.56 -1.39; H 1.10 2.78 -1.34"}]}], "rates": {"°C": [100, 200, 300, 400], "log10_rate_constant_cm3_per_molecule_and_s": {"ωB97M-V": [-17.2, -17.0, -16.8, -16.7], "PW6B95-D3(BJ)": [-17.2, -17.0, -16.8, -16.6], "PBE0-D3(BJ)": [-17.0, -16.9, -16.7, -16.6], "r²SCAN-D4": [-16.7, -16.6, -16.5, -16.4], "range": [0.5, 0.4, 0.3, 0.3]}, "ωB97M-V_log10_chance_per_collision": [-7.7, -7.5, -7.4, -7.3], "ωB97M-V_limited_at_300_°C_by": "a saddle", "ωB97M-V_tunnelling_factor_at_the_highest_saddle": [1.0, 1.0, 1.0, 1.0]}, "doubts": ["Some of these results are doubtful; see the notes after them."], "notes_on_the_results": {"doubts": ["Its highest saddle lies below the free reactants in electronic energy, where transition-state theory overstates the rate. No barrier was sought on the way into the complex before it."]}, "run_times": ["search over shapes, conformers and spins, with the learned potential OrbMol-v2, 4 runs (9 to 22 atoms): 19 to 87 s each on 4 vCPUs (AMD EPYC, Intel Xeon).", "ωB97X-D3(BJ) relaxations and vibrations, and single points in four functionals, in PySCF, 3 runs (15 to 22 atoms): 303 to 766 s each on 8 vCPUs (AMD EPYC).", "ωB97X-D3(BJ) relaxations and vibrations, and single points in four functionals, in PySCF (9 atoms): 205 s on 4 vCPUs (AMD EPYC).", "search for a reaction's path, with the learned potential OrbMol-v2, 2 runs (31 atoms): 1,292 to 1,411 s each on 16 vCPUs (AMD EPYC).", "ωB97X-D3(BJ) saddle search and vibrations, and single points in four functionals, in PySCF (31 atoms): 2,087 s on 16 vCPUs (AMD EPYC).", "CCSD(T) in a triple-zeta basis, and MP2 in that and a quadruple-zeta one, in PySCF, 2 runs (15 to 16 atoms): 1,190 to 1,568 s each on 16 vCPUs (AMD EPYC).", "CCSD(T) in a triple-zeta basis, and MP2 in that and a quadruple-zeta one, in PySCF (22 atoms): 1,691 s on 32 vCPUs (AMD EPYC).", "CCSD(T) in a triple-zeta basis, and MP2 in that and a quadruple-zeta one, in PySCF (9 atoms): 350 s on 8 vCPUs (AMD EPYC)."]}